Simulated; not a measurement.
{"subject": "a clean grain boundary", "material": "CoSi2 (fluorite)", "boundary": "Σ83 (119)[1-10] symmetric tilt boundary", "method": "Plane-wave PAW DFT in our DFT code, at 0 K, without vibrations or spin–orbit coupling. The cell is a periodic bicrystal of 144 atoms, with two equivalent boundaries about 14 Å apart. r²SCAN relaxed its atoms (to 0.01 eV/Å, from a shaken start in place of the program's test for saddles) and its third vector, with the other two held at r²SCAN's bulk lattice. The boundary's energy is the bicrystal's excess over the perfect crystal, on the same k-points in the plane. The work of separation is the energy to part one boundary into two faces in the same repeat, so it has no plastic work and no larger reconstruction. The faces are as the cut leaves them, and may keep part of the boundary. r²SCAN relaxed the faces on a coarser mesh, and their energy is on the bicrystal's. The values in PBEsol and RPBE are single points on r²SCAN's structures, scaled evenly to each method's own bulk volume. The bicrystal's mesh has 56 k-points, a Gaussian smearing of 0.15 eV is extrapolated to none, and the smooth cutoff's middle is 510 eV in r²SCAN, 450 eV in PBEsol and 450 eV in RPBE. The search for lower electronic states was on for these energies.", "search": "Potentials only proposed the structures. 6,657 trials, many with annealing, varied the grains' slide and the boundary's number of atoms, in one coincidence cell alone, at the crystal's own composition. Most ran on the learned potential NEP89, and the learned potential PET-MAD ranked the best. The first two searches, which were independent, ended on the same energy. r²SCAN relaxed 6 candidates, and this is the lowest that ended soundly, or the simplest within 0.003 J/m² plus 0.7% of it. The cut is the weakest that the potential found among 119 flat and wavy ones, with the two weakest compared in r²SCAN.", "lab_check": "Our energies of conducting compounds' boundaries have no lab check, as we found no usable measurement.", "our_tests": "These are of samples from all our crystals. Of 62 boundaries searched again, about three times as long and from other seeds, 4 fell by 3 to 5% in energy and no other by over 1%. In 30, grains 1.7 times as thick changed the energy by 1.3% on average (at most 6.5%), and the excess volume by 0.03 Å (10% of its mean). Relaxing 13 again, with no symmetry and the program's own tolerances and test for saddles, left 12 within 0.5%, while one grain of the other transformed. On six, VASP's r²SCAN was within 3% of our DFT code's in the work of separation, and in the energy within 4%, or 0.003 J/m² for a twin of 0.02.", "doubts": ["Its work of separation is an upper bound, as a larger repeat or a further search may find a weaker cut.", "Some of these results are doubtful; see the notes after them."], "geometry": {"relation": "The upper grain is the lower one turned by 180° about the boundary's normal.", "disorientation_deg": 17.9, "lower_grain's_directions": {"x": "[1-10]", "y": "[99-2]"}, "r²SCAN_lattice_constants_A": [5.316, 5.316, 5.316], "in_series": ["symmetric tilt about [1-10], at 17.9° (the tilt angle, which is 0° on (001))"]}, "boundary_energy_J_m2": {"r²SCAN": 1.138, "PBEsol": 1.077, "RPBE": 0.945}, "work_of_separation_J_m2": {"r²SCAN": 3.82, "PBEsol": 4.01, "RPBE": 3.04}, "agreement": "The methods agree on the sign of the boundary's energy, and span 17% of r²SCAN's value. The methods agree on the sign of the work of separation, and span 25% of r²SCAN's value.", "r²SCAN_plain_faces": {"about": "r²SCAN relaxed the perfect crystal's slab, 14 Å thick or more and in its smallest repeat, at the flat cut on this plane that the potential found weakest. Where the grains' planes differ, it's the mean of their two slabs. The work to those faces is the work of that cleaving less the boundary's energy.", "work_of_cleaving_the_perfect_crystal_J_m2": 5.07, "work_of_separation_to_those_faces_J_m2": 3.93}, "r²SCAN_form": {"about": "A bond joins unlike atoms within 2.88 Å, so any between like atoms go uncounted. An atom is disturbed if its nearest shells, of twelve or more atoms, lie, as a root mean square, over a tenth of the shortest bond from their places in either grain. A hole's radius is the distance from its middle to the nearest nucleus. Counts are for one boundary.", "excess_volume_A3_per_A2": 0.22, "repeat_in_coincidence_cells": 1, "repeat's_area_A2": 64.4, "the_boundary's_plane_is": "no mirror or glide plane", "disturbed_atoms_per_nm2": 51.3, "net_bonds_missing_per_nm2": 3.1, "bonds_cut_in_separation_per_nm2": 24.9, "shortest_distances_A": {"bicrystal": {"Co–Co": 2.47, "Co–Si": 2.17, "Si–Si": 2.29}, "bulk": {"Co–Co": 3.76, "Co–Si": 2.3, "Si–Si": 2.66}}, "roomiest_hole's_radius_A": {"bicrystal": 2.34, "bulk": 2.3}}, "r²SCAN_sites": {"about": "The 12 most disturbed of the boundary's unlike sites, and then the bulk's.", "columns": ["element", "height_over_the_boundary_A", "in_each_repeat", "bonds", "shortest_bond_A", "mean_bond_A", "voronoi_volume_A3", "bader_charge_e"], "rows": [["Si", -0.17, 1, 4, 2.47, 2.51, 15.7, 0.21], ["Si", -0.26, 1, 4, 2.26, 2.26, 14.6, 0.35], ["Co", 0.99, 1, 7, 2.23, 2.27, 10.9, -0.95], ["Co", -1.49, 1, 7, 2.24, 2.27, 11.0, -1.01], ["Co", -1.6, 1, 8, 2.29, 2.4, 11.9, -0.62], ["Co", 0.99, 1, 8, 2.28, 2.37, 11.4, -0.7], ["Si", -0.28, 1, 4, 2.3, 2.32, 12.9, 0.28], ["Si", 0.9, 1, 3, 2.17, 2.2, 12.9, 0.53], ["Si", -0.29, 1, 4, 2.28, 2.29, 14.3, 0.33], ["Si", -1.39, 1, 3, 2.18, 2.22, 13.1, 0.52], ["Co", -0.4, 1, 8, 2.31, 2.37, 12.2, -0.76], ["Co", -2.43, 1, 8, 2.18, 2.33, 11.1, -1.1], ["Co", "bulk", null, 8, 2.3, 2.3, 10.6, -1.16], ["Si", "bulk", null, 4, 2.3, 2.3, 13.5, 0.58]]}, "r²SCAN_other_forms": [{"repeat_in_coincidence_cells": 1, "boundary_energy_J_m2": 1.189, "excess_volume_A3_per_A2": 0.2}, {"repeat_in_coincidence_cells": 1, "boundary_energy_J_m2": 1.218, "excess_volume_A3_per_A2": 0.11}], "r²SCAN_structure": {"about": "The relaxed bicrystal, in Cartesian Å. One boundary lies at z = 14.23, and the other at about 0.", "cell": [[3.759, 0.0, 0.0], [1.879, 17.121, 0.0], [0.0, 0.0, 28.454]], "atoms": ["Si 3.76 3.00 0.90", "Si 1.88 8.59 0.94", "Co 3.76 12.49 0.99", "Co 3.76 16.39 0.99", "Si 3.76 6.78 1.01", "Si 1.88 4.89 1.01", "Si 3.76 10.24 1.52", "Co 1.88 2.69 1.95", "Si 1.88 12.00 2.13", "Si 3.76 14.29 2.29", "Co 1.88 6.73 2.39", "Si 1.88 16.02 2.45", "Co 1.88 9.84 2.89", "Si 1.88 0.64 2.91", "Si 3.76 2.48 3.29", "Si 1.88 4.47 3.49", "Co 1.88 13.89 3.50", "Si 3.76 6.30 3.75", "Co 3.76 0.38 4.19", "Si 1.88 8.03 4.25", "Si 3.76 9.85 4.30", "Si 1.88 11.73 4.57", "Co 3.76 4.22 4.76", "Si 3.76 13.63 4.88", "Si 1.88 15.45 5.21", "Co 3.76 7.84 5.47", "Si 1.88 0.22 5.51", "Si 3.76 2.10 5.78", "Co 3.76 11.55 5.86", "Si 1.88 3.96 6.10", "Si 3.76 5.78 6.46", "Co 3.76 15.25 6.51", "Si 1.88 7.62 6.77", "Si 3.76 9.54 6.99", "Co 1.88 1.89 7.09", "Si 1.88 11.36 7.24", "Si 3.76 13.18 7.52", "Co 1.88 5.55 7.78", "Si 1.88 15.07 7.82", "Si 3.76 16.93 8.09", "Co 1.88 9.31 8.30", "Si 3.76 1.67 8.37", "Si 1.88 3.48 8.76", "Co 1.88 13.00 8.88", "Si 3.76 5.32 9.07", "Si 1.88 7.24 9.36", "Co 1.88 16.77 9.41", "Si 3.76 9.09 9.59", "Si 1.88 10.93 9.92", "Co 3.76 3.17 10.11", "Si 3.76 12.81 10.18", "Si 1.88 14.70 10.40", "Co 3.76 7.08 10.67", "Si 3.76 16.56 10.68", "Si 3.76 1.12 11.19", "Co 3.76 10.67 11.24", "Si 1.88 2.89 11.35", "Si 3.76 4.99 11.53", "Co 3.76 14.60 11.80", "Si 1.88 6.83 12.02", "Si 3.76 8.61 12.39", "Si 1.88 10.41 12.56", "Co 1.88 0.75 12.63", "Si 3.76 12.39 12.68", "Co 1.88 4.64 12.74", "Si 1.88 14.21 12.84", "Co 1.88 8.40 13.83", "Si 3.76 0.85 13.94", "Si 1.88 2.68 13.95", "Co 1.88 12.21 13.95", "Si 3.76 4.39 13.96", "Si 3.76 15.68 14.05", "Si 1.88 14.12 15.13", "Si 3.76 8.54 15.16", "Co 1.88 4.64 15.21", "Co 1.88 0.73 15.22", "Si 1.88 10.34 15.23", "Si 3.76 12.23 15.24", "Si 1.88 6.88 15.75", "Co 3.76 14.43 16.18", "Si 3.76 5.13 16.35", "Si 1.88 2.83 16.52", "Co 3.76 10.39 16.61", "Si 3.76 1.10 16.68", "Co 3.76 7.28 17.12", "Si 3.76 16.48 17.13", "Si 1.88 14.64 17.52", "Si 3.76 12.65 17.72", "Co 3.76 3.23 17.73", "Si 1.88 10.83 17.98", "Co 1.88 16.74 18.42", "Si 3.76 9.09 18.48", "Si 1.88 7.27 18.53", "Si 3.76 5.39 18.80", "Co 1.88 12.90 18.99", "Si 1.88 3.49 19.11", "Si 3.76 1.67 19.44", "Co 1.88 9.28 19.70", "Si 3.76 16.90 19.73", "Si 1.88 15.02 20.01", "Co 1.88 5.57 20.09", "Si 3.76 13.16 20.33", "Si 1.88 11.35 20.69", "Co 1.88 1.87 20.74", "Si 3.76 9.51 21.00", "Si 1.88 7.59 21.22", "Co 3.76 15.23 21.31", "Si 3.76 5.76 21.46", "Si 1.88 3.94 21.75", "Co 3.76 11.57 22.01", "Si 3.76 2.05 22.05", "Si 1.88 0.19 22.32", "Co 3.76 7.81 22.52", "Si 1.88 15.45 22.59", "Si 3.76 13.64 22.99", "Co 3.76 4.13 23.11", "Si 1.88 11.80 23.30", "Si 3.76 9.88 23.59", "Co 3.76 0.35 23.64", "Si 1.88 8.03 23.82", "Si 3.76 6.19 24.15", "Co 1.88 13.95 24.33", "Si 1.88 4.32 24.41", "Si 3.76 2.42 24.62", "Co 1.88 10.04 24.89", "Si 1.88 0.57 24.91", "Si 1.88 16.00 25.42", "Co 1.88 6.45 25.47", "Si 3.76 14.24 25.58", "Si 1.88 12.13 25.76", "Co 1.88 2.52 26.03", "Si 3.76 10.29 26.25", "Si 1.88 8.51 26.62", "Si 3.76 6.72 26.79", "Co 3.76 16.37 26.85", "Si 1.88 4.74 26.91", "Co 3.76 12.49 26.97", "Si 3.76 2.91 27.07", "Co 3.76 8.73 28.05", "Si 1.88 16.27 28.16", "Si 3.76 14.44 28.18", "Co 3.76 4.92 28.18", "Si 1.88 12.74 28.19", "Si 1.88 1.44 28.28"]}, "notes_on_the_results": {"doubts": ["So one of another composition may be lower.", "A lower candidate was set aside, since its grains had distorted to their middles or its relaxation hadn't ended.", "On the final mesh the cleaved cell has a force of 0.4 eV/Å left.", "In r²SCAN the cleaved cell is spin-polarised."]}, "run_times": ["search for the boundary's low forms, on the learned potential NEP89 (in LAMMPS) and the learned potential PET-MAD, 4 runs: 1,497 to 1,950 s each on 16 vCPUs (AMD EPYC, Intel Xeon).", "r²SCAN relaxation of the bulk, in our DFT code (3 atoms): 19 s on 16 vCPUs (AMD EPYC).", "r²SCAN relaxation of one form of the boundary, with single points of it and of the perfect crystal, in our DFT code, 6 runs (138 to 144 atoms): 214 to 350 s each on 32 vCPUs (AMD EPYC, Intel Xeon).", "r²SCAN single points of the bicrystal and the perfect crystal, in our DFT code, 3 runs (144 atoms): 1,792 to 4,049 s each on 32 vCPUs (AMD EPYC 9755, Intel Xeon).", "search for the weakest cut, on the learned potential PET-MAD (144 atoms): 101 s on 16 vCPUs (Intel Xeon).", "r²SCAN relaxation and single point of the cleaved cell, in our DFT code, 2 runs (144 atoms): 8,193 to 9,293 s each on 32 vCPUs (Intel Xeon).", "PBEsol relaxation of the bulk, in our DFT code (3 atoms): 15 s on 16 vCPUs (AMD EPYC).", "PBEsol single points of the bicrystal and the perfect crystal, in our DFT code (144 atoms): 1,207 s on 32 vCPUs (AMD EPYC 9755).", "PBEsol single point of the cleaved cell, in our DFT code (144 atoms): 1,610 s on 32 vCPUs (AMD EPYC 9755).", "RPBE relaxation of the bulk, in our DFT code (3 atoms): 15 s on 16 vCPUs (AMD EPYC).", "RPBE single points of the bicrystal and the perfect crystal, in our DFT code (72 atoms): 810 s on 32 vCPUs (Intel Xeon).", "RPBE single point of the cleaved cell, in our DFT code (144 atoms): 773 s on 32 vCPUs (AMD EPYC).", "search for the perfect crystal's weakest flat cut, on the learned potential PET-MAD (72 atoms): 38 s on 8 vCPUs (AMD EPYC).", "r²SCAN relaxation and single point of the cleaved cell, in our DFT code (72 atoms): 5,214 s on 16 vCPUs (Intel Xeon 6975P-C)."]}